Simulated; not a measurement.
{"formula": "Zr6CBr12", "space_group": "R-3", "property": "effective masses", "method": {"name": "r²SCAN+rVV10 without spin–orbit coupling or phonons, as the bare bands' conductivity masses, averaged over each edge's carriers at 300 K", "program": "The DFT code and BoltzTraP2 26.3.1", "known_error": "In our tests against HSE06 with spin–orbit coupling, r²SCAN's mean masses were 8% off for the electrons of 12 semiconductors and 13% off for the holes of nine, which were mostly too light."}, "notes": ["A carrier's mass is the harmonic mean over directions.", "The distance to the next band is the least at one k-point, among the states within 0.1 eV of the edge.", "Coordinates of k are in the reciprocal axes of the conventional cell."], "caution": "The crystal's structure or ground state is in some doubt; see the notes after the results.", "values": {"electron_mass_mₑ": 2.4, "electron_masses_by_direction_mₑ": {"in the ab plane": 2.1, "along c": 3.3}, "electron_density_of_states_mass_mₑ": 5.0, "effective_density_of_conduction_states_at_300_K_per_cm3": 2.8e+20, "conduction_bottom_at": "zone-boundary point k = (0.5, 0, 0.5)", "distance_to_the_next_conduction_band_eV": 0.05, "hole_mass_mₑ": 2.4, "hole_masses_by_direction_mₑ": {"in the ab plane": 39, "along c": 0.82}, "hole_density_of_states_mass_mₑ": 6.8, "effective_density_of_valence_states_at_300_K_per_cm3": 4.5e+20, "valence_top_at": "near k = (0, 1, 0.04)", "distance_to_the_next_valence_band_eV": 1.42}, "structure": {"cell": {"a": 13.591, "c": 9.318}, "sites": [["Zr", "18f", 0.0423, 0.1503, 0.8609], ["C", "3a", 0, 0, 0], ["Br", "18f", 0.0199, 0.585, 0.665], ["Br", "18f", 0.0506, 0.1782, 0.3274]], "relaxed_in": "r²SCAN+rVV10", "starting_structure": "a guess, made by putting other elements into another crystal's structure, and relaxing or resizing it with learned potentials"}, "ground_state": {"method": "r²SCAN+rVV10", "program": "dft", "energy_above_hull_meV_per_atom": 28, "magnetic_order": "none"}, "notes_on_the_results": {"notes": ["The remaining notes are on the crystal's structure and ground state.", "At its size, the gap in r²SCAN+rVV10 is typically 20 to 40% too narrow, by our tests, and can be under half the real one."]}, "run_times": {"this_property": ["r²SCAN+rVV10 single point with band energies, 6 runs (19 atoms, 54 k-points): from 9 s (bands at 6 k-points) to 77 s (bands at 320 k-points) on 16 vCPUs (Intel Xeon), summing to 3.0 min.", "BoltzTraP2, band interpolation and Boltzmann transport (19 atoms, 6 bands, 443 irreducible k-points): 10 s on 4 vCPUs (AMD EPYC).", "Together these used 48 vCPU-minutes."]}}